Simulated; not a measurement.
{"series": "Local modes of Ge_Al–H_i in α-Al₂O₃, by charge", "what_changes": "the charge", "about": "These values are gathered from the members' own records, and the series may have further members that aren't given here. A pair of members is compared in the methods that have both. The methods disagree on it if two put it in opposite orders, each by more than any stated margin, and it's otherwise too close to tell if one is within that margin. Signs are counted likewise. A percentage is null where the mean size is within the margin. Agreement between methods doesn't show that they're right.", "quantities": [{"quantity": "the harmonic wavenumber of the highest local vibrational mode of the defect's light atoms and their neighbours, in cm⁻¹", "methods_and_checks": ["Plane-wave PAW DFT in VASP, by finite displacements, in cells of 64 to 224 sites. Each method relaxes the defect itself, on one fixed lattice. A mode counts as local only outside the host's phonon bands, so a defect with none may still vibrate faster than one whose mode lies in a gap between them. Another method's value is for the mode that is highest in r²SCAN, though it may not be that method's own highest. It's r²SCAN's value times their ratio, which may be from a smaller cell or fewer k-points. A small v is a vacancy. For modes of H, r²SCAN passed a check against 43 measured lines, mostly stretches, in Si, Ge, III–V and II–VI compounds and oxides. Taking the anharmonic fundamental where one is given, it was 3.3% off on average and 12% at worst, and its changes between defects in one host were 15% off, with the right sign in all 61 that were over 3%. Ten of those stretches have only a harmonic value, which was 5% too high on average. With the same anharmonic shifts, HSE06 was about 4% off (mostly too high), PBEsol 6% (mostly too low) and RPBE 3%."], "members": [{"member": "-2", "note": "In r²SCAN it lies 179% above the host's phonon bands. The light atom with the largest share is H (99%), which is nearest to Ge at 1.53 Å and Al at 1.74 Å.", "r²SCAN": 2446.0, "HSE06": 2442.0, "PBEsol": 2335.0, "RPBE": 2341.0}, {"member": "-1", "note": "In r²SCAN it lies 193% above the host's phonon bands. The light atom with the largest share is H (99%), which is nearest to Ge at 1.48 Å and Al at 1.84 Å.", "r²SCAN": 2570.0, "HSE06": 2591.0, "PBEsol": 2403.0, "RPBE": 2433.0}, {"member": "0", "note": "In r²SCAN it lies 168% above the host's phonon bands. The light atom with the largest share is H (99%), which is nearest to Ge at 1.48 Å.", "r²SCAN": 2354.0, "HSE06": 2371.0, "PBEsol": 2239.0, "RPBE": 2283.0}], "agreement": {"margin": 10.0, "all methods": {"on_each_member's_sign": {"agree": 3, "disagree": 0}, "on_each_pair's_order": {"agree": 3, "disagree": 0}}, "HSE06 against r²SCAN": {"on_each_member's_sign": {"agree": 3, "disagree": 0}, "on_each_pair's_order": {"agree": 3, "disagree": 0}, "mean_difference": 11.3, "mean_absolute_difference_as_percent_of_the_mean_size": 0.6, "mean_absolute_difference_in_changes_between_members_as_percent_of_their_mean_size": 11.6}, "PBEsol against r²SCAN": {"on_each_member's_sign": {"agree": 3, "disagree": 0}, "on_each_pair's_order": {"agree": 3, "disagree": 0}, "mean_difference": -131.0, "mean_absolute_difference_as_percent_of_the_mean_size": 5.3, "mean_absolute_difference_in_changes_between_members_as_percent_of_their_mean_size": 25.9}, "RPBE against r²SCAN": {"on_each_member's_sign": {"agree": 3, "disagree": 0}, "on_each_pair's_order": {"agree": 3, "disagree": 0}, "mean_difference": -104.0, "mean_absolute_difference_as_percent_of_the_mean_size": 4.2, "mean_absolute_difference_in_changes_between_members_as_percent_of_their_mean_size": 30.6}}}]}